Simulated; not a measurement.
{"formula": "Cs3MoS4", "space_group": "Pnma", "property": "magnetic ground state among collinear orders", "method": {"name": "r²SCAN+rVV10", "program": "dft", "known_error": "On insulators without a U in our tests, it told rightly whether a magnet has a net moment or is an antiferromagnet in 124 of 135, missed measured ordered moments by 0.4 μB on average, and gave an order to 9 of 22 that really have none. Its competing phases and elements may have used any of our builds. Put on one zero, their energies agreed within 0.13 meV per atom in nine of ten, but about one magnetic run in fifty ended in another state."}, "notes": ["The moments are spins alone, and a site's is that within a sphere whose radius is about 0.4 of its atom's shortest bond."], "caution": "Some of these results are doubtful; see the notes after them.", "structure": {"cell": {"a": 9.813, "b": 11.365, "c": 9.889}, "sites": [["Cs", "4c", 0.1513, 0.25, 0.085], ["Cs", "8d", 0.0424, 0.5391, 0.294], ["Mo", "4c", 0.2259, 0.25, 0.5185], ["S", "4c", 0.0157, 0.25, 0.4278], ["S", "4c", 0.212, 0.25, 0.7442], ["S", "8d", 0.1699, 0.5835, 0.9579]], "relaxed_in": "r²SCAN+rVV10", "starting_structure": "a guess, made by putting other elements into another crystal's structure, and relaxing or resizing it with learned potentials"}, "values": {"magnetic_order": "antiferromagnetic", "kind_of_order_is_decided_in_this_method": true, "net_moment_μB_per_formula_unit": 0.0, "site_moments_μB": {"Mo": [0.53, -0.53]}, "list_of_orders": [{"order": "the ground state's order (spins opposed in all of the Mo–Mo pairs at 6.71 Å and all at 7.22 Å)", "energy_meV_per_magnetic_atom": -2.4}, {"order": "spins opposed in all of the Mo–Mo pairs at 6.71 Å and 3/4 at 7.22 Å", "energy_meV_per_magnetic_atom": -1.7}, {"order": "spins opposed in half of the Mo–Mo pairs at 6.71 Å and 3/4 at 7.22 Å", "energy_meV_per_magnetic_atom": -1.3}, {"order": "spins opposed in none of the Mo–Mo pairs at 6.71 Å and 3/4 at 7.22 Å", "energy_meV_per_magnetic_atom": -1.1}, {"order": "parallel spins", "energy_meV_per_magnetic_atom": 0}]}, "ground_state": {"method": "r²SCAN+rVV10", "program": "dft", "energy_above_hull_meV_per_atom": 0}, "notes_on_the_results": {"notes": ["By their coarse meshes of k-points, the list's energies can be several meV off.", "Spins are opposed in all of the Mo–Mo pairs at 6.71 Å and in all at 7.22 Å. The spins form alternating (100) layers, 4.9 Å apart. With its spins parallel, the net moment is 1.00 μB per formula unit, which counts the spin outside the spheres too.", "This is the lowest state found from 12 collinear starts. The list's distances and energies, per Mo, are from rougher runs with fewer k-points, on the structure relaxed from parallel spins. With the full k-points, and relaxed only where that promised a gain, this state lies 2.4 meV per Mo below parallel spins. Relaxing this order promised next to no gain, so its structure is the one to which the parallel start relaxed. The list leaves out further states, from −0.6 up.", "Calculated moments can open a gap as narrow as this crystal's in one that is really a metal, as r²SCAN's do in TaSe₂, though a real gap may also be wider."]}}